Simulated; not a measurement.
{"material": "Pm-3m ErMg(100) on I4₁/a SrMoO₄(001)", "family": "metals on semiconductors and insulators", "design": {"substrate": "SrMoO4", "film": "ErMg", "fit": 1}, "method": "One abrupt interface between two stoichiometric slabs in vacuum, at 0 K, with the film strained to the substrate. Indices are on the axes of each space group's standard setting. Each crystal was relaxed beforehand in r²SCAN+rVV10 in VASP. The learned potential PET-MAD ranked its faces and endings, and with D3 chose the arrangement, and but for magnetic metals and some other magnets set the film's thinning and inner displacements and each slab's far face, which DFT holds as they are. r²SCAN+rVV10 in our DFT code (PAW, 480 eV, dipole correction) relaxed up to 6 Å on each side of the interface, and the same atoms of each slab alone, for up to three pairs of endings. The values are those of the pair with the highest work of separation less the cost of its two cuts, which is the potential's less what the bare slabs gain in DFT. Band edges are those of the unstrained bulk crystals in HSE06, plus any spin–orbit shift from r²SCAN in VASP, lined up by the atoms' potentials in each slab's middle, and followed to the interface along any field there.", "check_against_measurements": {"summary": "The barriers were compared with published measurements on 249 pairs, whatever face was measured and with a pair's two barriers related by its measured gap, and were 0.45 eV off for electrons and 0.53 for holes (root mean square), with the largest misses on wide gaps. Their differences between two substrates under one metal beat predicting none, though for electrons only narrowly without the gaps of over 5 eV, but those between two metals on one substrate didn't: they were 0.44 eV off against 0.38, though 70% of those measured at 0.2 eV or more had the right sign. The works were compared with those of 62 pairs, mostly from liquid drops on ceramics or glass and then raised by 28% (the median by which the solid metals' calculated surface energies exceed their liquids' measured surface tensions), and were 0.76 J/m² too high on average, most of all on nitrides, SiC and diamond, and their differences were worse than predicting none (1.04 against 0.54 J/m²). The dipole is unchecked. Where two metals' barriers were calculated to differ by 0.65 eV or more, the measured difference was typically a third of that, so a ranking of metals is the calculation's, and may not hold in real contacts. The 25 electron barriers that were calculated at 0.6 eV or less, with 1.5 eV or more for holes, were 0.5 eV too low on average. About a fifth of the library was added after this comparison: most of its magnets, ordered alloys and semimetals, every crystal of over 24 atoms, and those with Pr, Nd or a noble gas. Eleven electron barriers with those metals, seven of them Cr's, were then 0.77 eV off, or 0.43 without Cr on BN, which was 2.2 eV too low. Three more were stopped unfinished.", "properties": {"electron barrier": {"bar": "missed, with an error in a change of substrate of 0.63 eV, against a bar of 0.40 and 1.31 for predicting no change", "least_change_taken_as_resolved": "0.65 eV"}, "hole barrier": {"bar": "missed, with an error in a change of substrate of 0.80 eV, against a bar of 0.40 and 1.71 for predicting no change", "least_change_taken_as_resolved": "0.8 eV"}}, "failed": {"a barrier's change between two metals on one substrate": "an error of 0.44 eV, against a bar of 0.40 and 0.38 for predicting no change", "work of separation": "an error in a change of 1.04 J/m², against a bar of 0.45 and 0.54 for predicting no change"}}, "known_limit": "Against measurements of liquid metals on crystals with a gap, this method's works of separation did worse than predicting no change. They are those of ideal, clean faces, and can be many times the measured ones, above all on diamond, SiC and nitrides. Where our DFT code holds a lanthanide's 4f shell in the core, it uses pslibrary's PAW files with an added f projector. That projector was set by agreement with VASP, so a repeat in VASP isn't wholly independent. Our DFT code often warns that a k-mesh, which is shifted off Γ, lacks the crystal's symmetry. For 107 bulk crystals with that warning, the HSE06 gaps were within 0.1 eV of VASP's. Its effect on the slabs is untested.", "warnings": ["The 4f electrons of Er are held in the core, as for a trivalent atom, by pslibrary's PAW files with an added f projector that was set by agreement with VASP.", "Nothing tests how far the two crystals would react in time, or whether this interface could be grown. Other faces, endings or oxygen contents can give very different values."], "substrate": {"formula": "SrMoO4", "space_group": "I4_1/a", "lattice_lengths_A": [5.392, 5.392, 11.893], "face": "(001)", "cells_in_the_ending": 1, "outer_planes_before_relaxing": "O₂, SrMo at 1.0 Å, O₂ at 2.0 Å, O₂ at 3.0 Å", "on_the_relaxed_bare_face": "each element's outermost atom lies at a depth of 0.0 Å for O, 1.0 Å for Sr and 1.0 Å for Mo", "hse06_gap_eV": 5.18, "r2scan_rvv10_gap_without_spin_orbit_coupling_eV": 4.1, "spin_orbit_coupling_included": true, "bare_ionisation_energy_eV": 8.21, "bare_electron_affinity_eV": 3.02}, "film": {"formula": "ErMg", "space_group": "Pm-3m", "lattice_lengths_A": [3.749, 3.749, 3.749], "face": "(100)", "cells_in_the_ending": 1, "outer_planes_before_relaxing": "Er, Mg at 1.9 Å", "on_the_relaxed_bare_face": "each element's outermost atom lies at a depth of 0.0 Å for Er and 1.8 Å for Mg", "note": "The lattice lengths are the unstrained crystal's, and the bare levels the strained film's.", "bare_work_function_eV": 3.09}, "fit": "2 cells of ErMg(100) on 1 of SrMoO₄(001), with [01-1] along [100], in 29.1 Å² and 58 atoms; the film is strained by +1.7% and +1.7% in the plane and −1.9% along its normal", "values": {"electron_barrier_eV": 0.57, "hole_barrier_eV": 4.61, "work_of_separation_J_per_m2": 2.02, "shortest_distance_across_A": 2.07, "interface_dipole_eV": -0.5}, "standard_errors": {}, "definitions": {"electron_barrier_eV": "The substrate's conduction edge less the Fermi level.", "hole_barrier_eV": "The Fermi level less the substrate's valence edge.", "work_of_separation_J_per_m2": "The energy to part the interface into two relaxed slabs, with the film still strained.", "shortest_distance_across_A": "The shortest distance between an atom of the substrate and one of the film.", "interface_dipole_eV": "How far joining raises the film's levels against the substrate's, from where a common vacuum level puts them."}, "search": ["the learned potential PET-MAD, with D3's dispersion, relaxed 32 placings of 2 pairs of endings, and has a work of separation of 1.61 J/m² for this one", "SrMoO₄ ends, before relaxing and in one cell of its face, in O₂, SrMo at 1.0 Å, O₂ at 2.0 Å, O₂ at 3.0 Å", "ErMg ends, before relaxing and in one cell of its face, in Er, Mg at 1.9 Å", "the potential has no spin, and was given Y in place of Er"], "other_endings": ["in the same DFT with ErMg ending in Mg, Er at 1.9 Å, which ranks 1.11 J/m² behind: electron barrier 0.38 eV, hole barrier 4.81 eV, dipole +0.20 eV and work of separation 0.92 J/m², with a bare work function of 3.60 eV for ErMg and Mg–O nearest across (its joined cell's furthest atom, of O, moved 0.17 Å; less sure, for charge in r²SCAN's own bands)"], "bonding": "shortest distance across 2.07 Å (Er–O, the film's atom first); contacts within 1.17 times their covalent radii and 0.7 Å of both atoms' shortest: Er–O 6.9 per nm² at 2.07 Å", "structure": {"cell_A": [[5.392, 0.0, 0.0], [0.0, 5.392, 0.0], [0.0, 0.0, 50.4]], "symbols": "O O Sr Mo O O O O Sr Mo O O O O Sr Mo O O O O Sr Mo O O O O Sr Mo O O O O Sr Mo O O O O Sr Mo O O Mg Er Mg Er Mg Er Mg Er Mg Er Mg Er Mg Er Mg Er", "substrate_atoms": 42, "positions_from_the_learned_potential_A": [[0.83, 4.21, 7.64], [4.55, 1.18, 7.64], [2.69, 2.7, 8.61], [5.39, 0.0, 8.63], [4.1, 4.54, 9.55], [1.29, 0.85, 9.55], [1.27, 3.49, 10.57], [4.12, 1.9, 10.57], [2.69, 0.0, 11.54], [5.39, 2.7, 11.53], [4.63, 3.95, 12.52], [0.76, 1.44, 12.52], [3.46, 1.42, 13.54], [1.93, 3.97, 13.54], [5.39, 5.39, 14.52], [2.7, 2.7, 14.52], [1.42, 1.93, 15.5], [3.97, 3.46, 15.5], [3.97, 0.76, 16.51], [1.42, 4.63, 16.51], [5.39, 2.7, 17.49], [2.7, 5.39, 17.49], [1.93, 1.27, 18.47], [3.46, 4.12, 18.47], [0.76, 4.12, 19.48], [4.63, 1.27, 19.48], [2.7, 2.7, 20.46], [5.39, 5.39, 20.46], [4.12, 4.63, 21.44], [1.27, 0.76, 21.44], [1.18, 3.5, 22.53], [4.12, 1.93, 22.52], [2.73, 5.35, 23.39], [5.38, 2.65, 23.51], [4.46, 3.74, 24.65], [0.85, 1.34, 24.35], [3.61, 1.26, 25.49], [1.82, 3.9, 25.34], [0.17, 0.0, 26.28], [2.93, 2.77, 26.18], [1.72, 1.94, 27.38], [3.96, 3.69, 27.45], [1.45, 4.24, 42.76], [1.45, 1.54, 40.82], [1.45, 4.24, 38.92], [1.45, 1.54, 37.06], [1.45, 4.24, 35.22], [1.45, 1.55, 33.33], [1.43, 4.26, 31.4], [1.48, 1.59, 29.47], [4.14, 1.54, 42.76], [4.14, 4.24, 40.82], [4.14, 1.54, 38.92], [4.14, 4.24, 37.06], [4.14, 1.54, 35.22], [4.14, 4.23, 33.34], [4.16, 1.52, 31.4], [4.12, 4.18, 29.52]], "relaxed_positions_A": [[0.83, 4.21, 7.64], [4.55, 1.18, 7.64], [2.69, 2.7, 8.61], [5.39, 0.0, 8.63], [4.1, 4.54, 9.55], [1.29, 0.85, 9.55], [1.27, 3.49, 10.57], [4.12, 1.9, 10.57], [2.69, 0.0, 11.54], [5.39, 2.7, 11.53], [4.63, 3.95, 12.52], [0.76, 1.44, 12.52], [3.46, 1.42, 13.54], [1.93, 3.97, 13.54], [5.39, 5.39, 14.52], [2.7, 2.7, 14.52], [1.42, 1.93, 15.5], [3.97, 3.46, 15.5], [3.97, 0.76, 16.51], [1.42, 4.63, 16.51], [5.39, 2.7, 17.49], [2.7, 5.39, 17.49], [1.93, 1.27, 18.47], [3.46, 4.12, 18.47], [0.76, 4.12, 19.48], [4.63, 1.27, 19.48], [2.7, 2.7, 20.46], [5.39, 5.39, 20.46], [4.12, 4.63, 21.44], [1.27, 0.76, 21.44], [1.3, 3.49, 22.42], [4.11, 1.92, 22.44], [2.72, 5.39, 23.5], [5.41, 2.7, 23.36], [4.66, 3.96, 24.34], [0.8, 1.44, 24.33], [3.51, 1.4, 25.73], [1.97, 4.03, 25.68], [0.05, 0.02, 26.24], [2.74, 2.73, 26.63], [1.29, 1.76, 27.36], [4.16, 3.73, 27.38], [1.35, 4.15, 42.46], [1.35, 1.46, 40.52], [1.35, 4.15, 38.63], [1.35, 1.46, 36.77], [1.35, 4.15, 34.93], [1.37, 1.5, 33.1], [1.3, 4.23, 31.28], [1.41, 1.59, 29.42], [4.05, 1.46, 42.46], [4.04, 4.15, 40.52], [4.05, 1.46, 38.63], [4.04, 4.15, 36.77], [4.04, 1.46, 34.93], [4.02, 4.11, 33.1], [4.08, 1.37, 31.29], [3.97, 3.99, 29.42]], "largest_force_eV_per_A": 0.031}, "run_times": ["structure search with the learned potential PET-MAD and D3 (58 atoms): 222 s on 16 vCPUs (AMD EPYC).", "r²SCAN+rVV10 potentials and edges of a bulk crystal in our DFT code (12 atoms): 10 s on 16 vCPUs (Intel Xeon).", "HSE06 band edges of a bulk crystal in our DFT code (12 atoms): 11 s on 16 vCPUs (AMD EPYC).", "r²SCAN+rVV10 relaxation of a slab in our DFT code, 5 runs (16 to 58 atoms): 44 to 333 s each on 16 vCPUs (Intel Xeon).", "r²SCAN+rVV10 single point of a slab in our DFT code, 5 runs (16 to 58 atoms): 55 to 188 s each on 16 vCPUs (Intel Xeon)."]}